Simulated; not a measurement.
{"material": "Fd-3m YRh₂(110) on F-43m CdTe(110)", "family": "metals on semiconductors and insulators", "design": {"substrate": "CdTe", "film": "YRh2", "fit": 1}, "method": "One abrupt interface between two stoichiometric slabs in vacuum, at 0 K, with the film strained to the substrate. Indices are on the axes of each space group's standard setting. Each crystal was relaxed beforehand in r²SCAN+rVV10 in VASP. The learned potential PET-MAD ranked its faces and endings, and with D3 chose the arrangement, and but for magnetic metals and some other magnets set the film's thinning and inner displacements and each slab's far face, which DFT holds as they are. r²SCAN+rVV10 in our DFT code (PAW, 480 eV, dipole correction) relaxed up to 6 Å on each side of the interface, and the same atoms of each slab alone, for up to three pairs of endings. The values are those of the pair with the highest work of separation less the cost of its two cuts, which is the potential's less what the bare slabs gain in DFT. Band edges are those of the unstrained bulk crystals in HSE06, plus any spin–orbit shift from r²SCAN in VASP, lined up by the atoms' potentials in each slab's middle, and followed to the interface along any field there.", "check_against_measurements": {"summary": "The barriers were compared with published measurements on 249 pairs, whatever face was measured and with a pair's two barriers related by its measured gap, and were 0.45 eV off for electrons and 0.53 for holes (root mean square), with the largest misses on wide gaps. Their differences between two substrates under one metal beat predicting none, though for electrons only narrowly without the gaps of over 5 eV, but those between two metals on one substrate didn't: they were 0.44 eV off against 0.38, though 70% of those measured at 0.2 eV or more had the right sign. The works were compared with those of 62 pairs, mostly from liquid drops on ceramics or glass and then raised by 28% (the median by which the solid metals' calculated surface energies exceed their liquids' measured surface tensions), and were 0.76 J/m² too high on average, most of all on nitrides, SiC and diamond, and their differences were worse than predicting none (1.04 against 0.54 J/m²). The dipole is unchecked. Where two metals' barriers were calculated to differ by 0.65 eV or more, the measured difference was typically a third of that, so a ranking of metals is the calculation's, and may not hold in real contacts. The 25 electron barriers that were calculated at 0.6 eV or less, with 1.5 eV or more for holes, were 0.5 eV too low on average. About a fifth of the library was added after this comparison: most of its magnets, ordered alloys and semimetals, every crystal of over 24 atoms, and those with Pr, Nd or a noble gas. Eleven electron barriers with those metals, seven of them Cr's, were then 0.77 eV off, or 0.43 without Cr on BN, which was 2.2 eV too low. Three more were stopped unfinished.", "properties": {"electron barrier": {"bar": "missed, with an error in a change of substrate of 0.63 eV, against a bar of 0.40 and 1.31 for predicting no change", "least_change_taken_as_resolved": "0.65 eV"}, "hole barrier": {"bar": "missed, with an error in a change of substrate of 0.80 eV, against a bar of 0.40 and 1.71 for predicting no change", "least_change_taken_as_resolved": "0.8 eV"}}, "failed": {"a barrier's change between two metals on one substrate": "an error of 0.44 eV, against a bar of 0.40 and 0.38 for predicting no change", "work of separation": "an error in a change of 1.04 J/m², against a bar of 0.45 and 0.54 for predicting no change"}}, "known_limit": "Against measurements of liquid metals on crystals with a gap, this method's works of separation did worse than predicting no change. They are those of ideal, clean faces, and can be many times the measured ones, above all on diamond, SiC and nitrides. Our DFT code often warns that a k-mesh, which is shifted off Γ, lacks the crystal's symmetry. For 107 bulk crystals with that warning, the HSE06 gaps were within 0.1 eV of VASP's. Its effect on the slabs is untested.", "warnings": ["Nothing tests how far the two crystals would react in time, or whether this interface could be grown. Other faces, endings or oxygen contents can give very different values."], "caution": "Some of these results are doubtful; see the notes after them.", "substrate": {"formula": "CdTe", "space_group": "F-43m", "lattice_lengths_A": [6.527, 6.527, 6.527], "face": "(110)", "cells_in_the_ending": 1, "outer_planes_before_relaxing": "CdTe, CdTe at 2.3 Å", "on_the_relaxed_bare_face": "each element's outermost atom lies at a depth of 0.0 Å for Te and 0.8 Å for Cd", "hse06_gap_eV": 1.29, "r2scan_rvv10_gap_without_spin_orbit_coupling_eV": 1.17, "spin_orbit_coupling_included": true, "bare_ionisation_energy_eV": 5.45, "bare_electron_affinity_eV": 4.16}, "film": {"formula": "YRh2", "space_group": "Fd-3m", "lattice_lengths_A": [7.482, 7.482, 7.482], "face": "(110)", "cells_in_the_ending": 1, "outer_planes_before_relaxing": "Rh₂, Y₂Rh₂ at 1.3 Å, Rh₂ at 2.6 Å", "on_the_relaxed_bare_face": "each element's outermost atom lies at a depth of 0.0 Å for Rh and 0.9 Å for Y", "note": "The lattice lengths are the unstrained crystal's, and the bare levels the strained film's.", "bare_work_function_eV": 4.19}, "fit": "3 cells of YRh₂(110) on 4 of CdTe(110), with [1-1-2] along [1-10], in 120.5 Å² and 170 atoms; the film is strained by +0.7% and +0.7% in the plane and −0.6% along its normal", "values": {"electron_barrier_eV": 0.27, "hole_barrier_eV": 1.02, "work_of_separation_J_per_m2": 1.84, "shortest_distance_across_A": 2.61, "interface_dipole_eV": -0.24}, "standard_errors": {"work_of_separation_J_per_m2": 0.03, "electron_barrier_eV": 0.11, "hole_barrier_eV": 0.11, "interface_dipole_eV": 0.19, "shortest_distance_across_A": 0.05}, "definitions": {"electron_barrier_eV": "The substrate's conduction edge less the Fermi level.", "hole_barrier_eV": "The Fermi level less the substrate's valence edge.", "work_of_separation_J_per_m2": "The energy to part the interface into two relaxed slabs, with the film still strained.", "shortest_distance_across_A": "The shortest distance between an atom of the substrate and one of the film.", "interface_dipole_eV": "How far joining raises the film's levels against the substrate's, from where a common vacuum level puts them.", "standard_errors": "Rough allowances for tied endings, a field in a slab, charge in r²SCAN's bands or a semimetal's gap on the k-mesh. They aren't statistical, and leave out the method's own error."}, "search": ["the learned potential PET-MAD, with D3's dispersion, relaxed 32 placings of 3 pairs of endings, and has a work of separation of 1.86 J/m² for this one", "CdTe ends, before relaxing and in one cell of its face, in CdTe, CdTe at 2.3 Å", "YRh₂ ends, before relaxing and in one cell of its face, in Rh₂, Y₂Rh₂ at 1.3 Å, Rh₂ at 2.6 Å"], "other_endings": ["in the same DFT with YRh₂ ending in Y₂Rh₂, Rh₂ at 1.3 Å, Y₂Rh₂ at 2.6 Å, which ranks 0.07 J/m² behind: electron barrier 0.05 eV, hole barrier 1.24 eV, dipole −0.61 eV and work of separation 1.78 J/m², with a bare work function of 3.60 eV for YRh₂ and Rh–Cd nearest across (its joined cell's furthest atom, of Cd, moved 2.81 Å; less sure, for charge in r²SCAN's own bands, a rearranged joined cell and the start of a reaction or of mixing)", "in the same DFT with YRh₂ ending in Rh, Y₂Rh₂ at 1.3 Å, Rh₂ at 2.6 Å (the cut goes through a plane of Rh₂, and leaves it partly filled, with Rh), which ranks 0.33 J/m² behind: electron barrier 0.21 eV, hole barrier 1.08 eV, dipole −0.36 eV and work of separation 1.49 J/m², with a bare work function of 4.01 eV for YRh₂ and Rh–Cd nearest across (its joined cell's furthest atom, of Te, moved 1.30 Å; less sure, for charge in r²SCAN's own bands and a rearranged joined cell)", "another pair of endings ties with the first, in this ranking or in the potential's alone, so its values could have come first"], "bonding": "shortest distance across 2.61 Å (Rh–Te, the film's atom first); contacts within 1.17 times their covalent radii and 0.7 Å of both atoms' shortest: Rh–Te 8.3 per nm² at 2.61–2.77 Å, Rh–Cd 10.8 per nm² at 2.66–3.16 Å, Y–Te 3.3 per nm² at 3.07–3.27 Å, Y–Cd 5.0 per nm² at 3.16–3.28 Å", "structure": {"cell_A": [[9.23, 0.0, 0.0], [0.0, 13.054, 0.0], [0.0, 0.0, 48.0]], "symbols": "Cd Te Cd Te Cd Te Cd Te Cd Te Cd Te Cd Te Cd Te Cd Te Cd Te Cd Te Cd Te Cd Te Cd Te Cd Te Cd Te Cd Te Cd Te Cd Te Cd Te Cd Te Cd Te Cd Te Cd Te Cd Te Cd Te Cd Te Cd Te Cd Te Cd Te Cd Te Cd Te Cd Te Cd Te Cd Te Cd Te Cd Te Cd Te Cd Te Cd Te Y Y Rh Rh Rh Rh Y Y Rh Rh Rh Rh Y Y Rh Rh Rh Rh Y Y Rh Rh Rh Rh Y Y Rh Rh Rh Rh Y Y Rh Rh Rh Rh Y Y Rh Rh Rh Rh Y Y Rh Rh Rh Rh Y Y Rh Rh Rh Rh Y Y Rh Rh Rh Rh Y Y Rh Rh Rh Rh Y Y Rh Rh Rh Rh Y Y Rh Rh Rh Rh Y Y Rh Rh Rh Rh Y Y Rh Rh Rh Rh", "substrate_atoms": 80, "positions_from_the_learned_potential_A": [[2.3, 3.73, 7.74], [9.23, 5.04, 6.93], [9.23, 12.99, 9.35], [2.3, 1.58, 9.48], [2.31, 3.26, 11.74], [0.0, 4.9, 11.74], [0.0, 6.53, 14.05], [2.31, 1.63, 14.05], [2.31, 3.26, 16.35], [0.0, 4.9, 16.35], [0.0, 0.0, 18.66], [2.31, 1.63, 18.66], [2.31, 3.26, 20.97], [0.0, 4.9, 20.97], [0.0, 0.0, 23.28], [2.31, 1.63, 23.28], [2.4, 3.02, 25.75], [0.14, 4.77, 25.46], [8.53, 11.99, 28.4], [2.15, 1.34, 28.09], [2.3, 10.26, 7.74], [9.23, 11.57, 6.93], [9.23, 6.46, 9.35], [2.3, 8.11, 9.48], [2.31, 9.79, 11.74], [0.0, 11.42, 11.74], [0.0, 13.05, 14.05], [2.31, 8.16, 14.05], [2.31, 9.79, 16.35], [0.0, 11.42, 16.35], [0.0, 6.53, 18.66], [2.31, 8.16, 18.66], [2.31, 9.79, 20.97], [0.0, 11.42, 20.97], [0.0, 6.53, 23.28], [2.31, 8.16, 23.28], [2.26, 9.95, 25.43], [9.16, 11.49, 25.67], [0.33, 6.21, 27.81], [2.19, 8.51, 27.93], [6.92, 3.73, 7.74], [4.61, 5.04, 6.93], [4.61, 12.99, 9.35], [6.92, 1.58, 9.48], [6.92, 3.26, 11.74], [4.62, 4.9, 11.74], [4.62, 6.53, 14.05], [6.92, 1.63, 14.05], [6.92, 3.26, 16.35], [4.62, 4.9, 16.35], [4.62, 0.0, 18.66], [6.92, 1.63, 18.66], [6.92, 3.26, 20.97], [4.62, 4.9, 20.97], [4.62, 0.0, 23.28], [6.92, 1.63, 23.28], [6.9, 3.46, 25.37], [4.52, 4.9, 25.63], [5.22, 12.68, 27.87], [6.85, 2.18, 27.98], [6.92, 10.26, 7.74], [4.61, 11.57, 6.93], [4.61, 6.46, 9.35], [6.92, 8.11, 9.48], [6.92, 9.79, 11.74], [4.62, 11.42, 11.74], [4.62, 13.05, 14.05], [6.92, 8.16, 14.05], [6.92, 9.79, 16.35], [4.62, 11.42, 16.35], [4.62, 6.53, 18.66], [6.92, 8.16, 18.66], [6.92, 9.79, 20.97], [4.62, 11.42, 20.97], [4.62, 6.53, 23.28], [6.92, 8.16, 23.28], [6.98, 9.71, 25.62], [4.67, 11.38, 25.49], [4.99, 5.17, 28.38], [6.46, 8.34, 28.13], [6.87, 0.23, 41.07], [6.65, 3.64, 41.07], [2.14, 1.94, 40.98], [0.61, 12.81, 40.98], [9.02, 1.97, 39.98], [1.42, 10.6, 39.98], [2.12, 0.32, 38.5], [8.32, 12.25, 38.5], [6.76, 1.93, 38.6], [8.3, 4.11, 38.61], [1.37, 10.64, 37.33], [9.06, 1.94, 37.33], [6.75, 0.31, 35.96], [6.76, 3.57, 35.96], [2.14, 1.94, 35.96], [0.6, 12.81, 35.96], [9.06, 1.94, 34.65], [1.37, 10.64, 34.65], [2.16, 0.32, 33.32], [8.31, 12.28, 33.34], [6.76, 1.95, 33.31], [8.32, 4.11, 33.32], [1.42, 10.61, 32.04], [9.08, 1.98, 32.0], [6.75, 0.31, 30.68], [6.72, 3.64, 30.69], [2.17, 1.93, 30.65], [0.61, 12.78, 30.79], [9.01, 1.84, 29.39], [1.45, 10.5, 29.49], [0.71, 4.58, 41.07], [0.5, 7.99, 41.07], [5.22, 6.29, 40.98], [3.69, 4.11, 40.98], [2.86, 6.32, 39.98], [4.5, 1.9, 39.98], [5.19, 4.67, 38.5], [2.17, 3.55, 38.5], [0.6, 6.29, 38.6], [2.14, 8.46, 38.61], [4.45, 1.93, 37.33], [2.91, 6.29, 37.33], [0.6, 4.66, 35.96], [0.61, 7.92, 35.96], [5.22, 6.29, 35.96], [3.68, 4.11, 35.96], [2.91, 6.29, 34.65], [4.45, 1.94, 34.65], [5.19, 4.66, 33.35], [2.13, 3.59, 33.32], [0.59, 6.29, 33.32], [2.16, 8.46, 33.31], [4.45, 1.93, 32.0], [2.83, 6.28, 32.03], [0.71, 4.5, 30.48], [0.48, 7.96, 30.58], [5.17, 6.3, 30.88], [3.67, 4.13, 30.71], [2.72, 6.37, 29.46], [4.53, 1.94, 29.34], [3.79, 8.93, 41.07], [3.58, 12.35, 41.07], [8.3, 10.64, 40.98], [6.76, 8.46, 40.98], [5.94, 10.67, 39.98], [7.58, 6.25, 39.98], [8.27, 9.03, 38.5], [5.25, 7.9, 38.5], [3.68, 10.64, 38.6], [5.22, 12.81, 38.61], [7.52, 6.29, 37.33], [5.99, 10.64, 37.33], [3.67, 9.01, 35.96], [3.68, 12.27, 35.96], [8.29, 10.64, 35.96], [6.76, 8.46, 35.96], [5.99, 10.64, 34.65], [7.53, 6.29, 34.65], [8.31, 9.01, 33.37], [5.2, 7.94, 33.36], [3.68, 10.65, 33.3], [5.2, 12.82, 33.3], [7.55, 6.25, 32.04], [5.94, 10.67, 32.01], [3.83, 8.93, 30.52], [3.53, 12.32, 30.52], [8.31, 10.64, 30.86], [6.76, 8.45, 30.84], [6.1, 10.66, 29.42], [7.48, 6.26, 29.47]], "relaxed_positions_A": [[2.3, 3.73, 7.74], [9.23, 5.04, 6.93], [9.23, 12.99, 9.35], [2.3, 1.58, 9.48], [2.31, 3.26, 11.74], [0.0, 4.9, 11.74], [0.0, 6.53, 14.05], [2.31, 1.63, 14.05], [2.31, 3.26, 16.35], [0.0, 4.9, 16.35], [0.0, 0.0, 18.66], [2.31, 1.63, 18.66], [2.31, 3.26, 20.97], [0.0, 4.9, 20.97], [0.0, 0.0, 23.28], [2.31, 1.63, 23.28], [2.41, 3.01, 25.8], [0.15, 4.77, 25.45], [8.51, 11.91, 28.42], [2.16, 1.31, 28.12], [2.3, 10.26, 7.74], [9.23, 11.57, 6.93], [9.23, 6.46, 9.35], [2.3, 8.11, 9.48], [2.31, 9.79, 11.74], [0.0, 11.42, 11.74], [0.0, 13.05, 14.05], [2.31, 8.16, 14.05], [2.31, 9.79, 16.35], [0.0, 11.42, 16.35], [0.0, 6.53, 18.66], [2.31, 8.16, 18.66], [2.31, 9.79, 20.97], [0.0, 11.42, 20.97], [0.0, 6.53, 23.28], [2.31, 8.16, 23.28], [2.29, 9.96, 25.43], [9.21, 11.53, 25.67], [0.29, 6.21, 27.81], [2.18, 8.52, 27.9], [6.92, 3.73, 7.74], [4.61, 5.04, 6.93], [4.61, 12.99, 9.35], [6.92, 1.58, 9.48], [6.92, 3.26, 11.74], [4.62, 4.9, 11.74], [4.62, 6.53, 14.05], [6.92, 1.63, 14.05], [6.92, 3.26, 16.35], [4.62, 4.9, 16.35], [4.62, 0.0, 18.66], [6.92, 1.63, 18.66], [6.92, 3.26, 20.97], [4.62, 4.9, 20.97], [4.62, 0.0, 23.28], [6.92, 1.63, 23.28], [6.9, 3.46, 25.39], [4.53, 4.91, 25.63], [5.22, 12.66, 27.86], [6.85, 2.16, 27.97], [6.92, 10.26, 7.74], [4.61, 11.57, 6.93], [4.61, 6.46, 9.35], [6.92, 8.11, 9.48], [6.92, 9.79, 11.74], [4.62, 11.42, 11.74], [4.62, 13.05, 14.05], [6.92, 8.16, 14.05], [6.92, 9.79, 16.35], [4.62, 11.42, 16.35], [4.62, 6.53, 18.66], [6.92, 8.16, 18.66], [6.92, 9.79, 20.97], [4.62, 11.42, 20.97], [4.62, 6.53, 23.28], [6.92, 8.16, 23.28], [7.06, 9.72, 25.65], [4.71, 11.36, 25.46], [4.94, 5.21, 28.39], [6.46, 8.34, 28.13], [6.85, 0.22, 41.08], [6.64, 3.63, 41.08], [2.13, 1.93, 41.0], [0.6, 12.8, 41.0], [9.0, 1.96, 40.0], [1.41, 10.59, 40.0], [2.1, 0.31, 38.51], [8.31, 12.24, 38.51], [6.74, 1.92, 38.62], [8.28, 4.1, 38.62], [1.36, 10.63, 37.34], [9.05, 1.93, 37.34], [6.74, 0.3, 35.97], [6.75, 3.56, 35.97], [2.13, 1.93, 35.97], [0.59, 12.8, 35.97], [9.05, 1.93, 34.66], [1.36, 10.63, 34.66], [2.15, 0.29, 33.31], [8.29, 12.28, 33.32], [6.75, 1.93, 33.32], [8.29, 4.1, 33.33], [1.37, 10.61, 32.1], [9.09, 1.97, 32.05], [6.73, 0.3, 30.65], [6.71, 3.65, 30.66], [2.16, 1.91, 30.68], [0.6, 12.77, 30.8], [9.0, 1.81, 29.41], [1.46, 10.5, 29.52], [0.7, 4.57, 41.08], [0.48, 7.98, 41.08], [5.2, 6.28, 41.0], [3.67, 4.1, 41.0], [2.85, 6.31, 40.0], [4.48, 1.89, 40.0], [5.18, 4.66, 38.51], [2.15, 3.54, 38.51], [0.59, 6.28, 38.62], [2.13, 8.45, 38.62], [4.43, 1.92, 37.34], [2.89, 6.28, 37.34], [0.58, 4.65, 35.97], [0.59, 7.91, 35.97], [5.2, 6.28, 35.97], [3.67, 4.1, 35.97], [2.9, 6.28, 34.66], [4.43, 1.93, 34.66], [5.18, 4.65, 33.34], [2.11, 3.56, 33.33], [0.57, 6.28, 33.33], [2.13, 8.44, 33.31], [4.43, 1.93, 32.04], [2.86, 6.23, 32.09], [0.73, 4.5, 30.49], [0.46, 7.97, 30.55], [5.15, 6.29, 30.87], [3.67, 4.11, 30.72], [2.68, 6.37, 29.49], [4.53, 1.93, 29.36], [3.77, 8.92, 41.08], [3.56, 12.34, 41.08], [8.28, 10.63, 41.0], [6.75, 8.45, 41.0], [5.92, 10.66, 40.0], [7.56, 6.24, 40.0], [8.25, 9.01, 38.51], [5.23, 7.89, 38.51], [3.66, 10.63, 38.62], [5.2, 12.8, 38.62], [7.51, 6.28, 37.34], [5.97, 10.63, 37.34], [3.66, 9.0, 35.97], [3.67, 12.26, 35.97], [8.28, 10.63, 35.97], [6.74, 8.45, 35.97], [5.97, 10.63, 34.66], [7.51, 6.28, 34.66], [8.3, 8.99, 33.36], [5.18, 7.93, 33.35], [3.67, 10.62, 33.32], [5.2, 12.81, 33.31], [7.51, 6.27, 32.09], [5.96, 10.64, 32.06], [3.84, 8.9, 30.48], [3.5, 12.29, 30.5], [8.3, 10.65, 30.88], [6.75, 8.45, 30.82], [6.07, 10.65, 29.45], [7.48, 6.24, 29.51]], "largest_force_eV_per_A": 0.019}, "notes_on_the_results": {"warnings": ["The joined cell has rearranged, moving an atom of Cd in CdTe by 1.5 Å, and another search could end elsewhere.", "The crystals have begun to react or mix, and the values include that. These atoms have lost at least half of their shortest bonds to their own crystal, and are bonded to the other: 1 Cd of CdTe (from Te to Rh)."]}, "run_times": ["structure search with the learned potential PET-MAD and D3 (170 atoms): 331 s on 16 vCPUs (AMD EPYC).", "r²SCAN+rVV10 potentials and edges of a bulk crystal in our DFT code (2 atoms): 4 s on 16 vCPUs (AMD EPYC).", "HSE06 band edges of a bulk crystal in our DFT code (2 atoms): 9 s on 16 vCPUs (AMD EPYC).", "r²SCAN+rVV10 relaxation of a slab in our DFT code, 7 runs (80 to 170 atoms): 62 to 1,430 s each on 16 vCPUs (AMD EPYC, Intel Xeon).", "r²SCAN+rVV10 single point of a slab in our DFT code, 3 runs (170 atoms): 534 to 642 s each on 60 vCPUs (AMD EPYC, Intel Xeon).", "r²SCAN+rVV10 single point of a slab in our DFT code, 4 runs (80 to 90 atoms): 173 to 222 s each on 16 vCPUs (AMD EPYC)."]}